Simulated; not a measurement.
{"series": "Wet etching by HF with HCl, with 3 further water molecules: Si–NHSiH₃, with NH₂ or OSiH₃ on the centre", "what_changes": "the number of OSiH₃ groups on the centre", "about": "These values are gathered from the members' own records, and the series may have further members that aren't given here. A pair of members is compared in the methods that have both. The methods disagree on it if two put it in opposite orders, each by more than any stated margin, and it's otherwise too close to tell if one is within that margin. Signs are counted likewise. A percentage is null where the mean size is within the margin. Agreement between methods doesn't show that they're right.", "quantities": [{"quantity": "the free-energy barrier at 25 °C, in kJ/mol, as the largest rise from the separate reactants, their complex or an intermediate", "methods_and_checks": ["Each cluster is a free molecule, whose name gives the bond that breaks after a dash, or as atoms 1 and 2 of its SMILES, and one step's rate isn't a film's etch rate. The functionals' values are def2-TZVPD single points by PySCF 2.15.1, in SMD water unless another continuum is named, on B3LYP-D4's structures, which a learned potential proposed, and with B3LYP-D4's vibrations. Any CCSD(T) is Psi4 1.11's DLPNO, with MP2's correction to the basis limit and ωB97M-V's solvation. The separate reactants are the cluster alone, and the etchant with its waters, each at 1 mol/L but for water, which is pure. Every method's barrier is along the path whose top is the lowest found by ωB97M-V, though it may start from a minimum beside that path, and every method's highest free energy is on that same path, which needn't be the lowest by the other methods. These calculations missed their check against measurements. ωB97M-V's barriers are 13 kJ/mol (17%) off on average for molecules in water, and order 49 of 53 clearly different pairs rightly, but its differences are about as far off as the measured ones are large. Against films' etch rates it's 27 kJ/mol (30%) off for Si, Ge and their compounds, and 44 (54%) too low for metals' oxides. It orders only 24 of 35 clear pairs of films rightly, and wrongly makes nitride faster than silica in dilute HF, and Ge slower than Si in H₂O₂.", "The etchant's parts start together, and the cost of bringing them together from a dilute bath is left out."]}, {"quantity": "the path's highest free energy above the separate reactants at 25 °C, in kJ/mol", "methods_and_checks": ["Each cluster is a free molecule, whose name gives the bond that breaks after a dash, or as atoms 1 and 2 of its SMILES, and one step's rate isn't a film's etch rate. The functionals' values are def2-TZVPD single points by PySCF 2.15.1, in SMD water unless another continuum is named, on B3LYP-D4's structures, which a learned potential proposed, and with B3LYP-D4's vibrations. Any CCSD(T) is Psi4 1.11's DLPNO, with MP2's correction to the basis limit and ωB97M-V's solvation. The separate reactants are the cluster alone, and the etchant with its waters, each at 1 mol/L but for water, which is pure. Every method's barrier is along the path whose top is the lowest found by ωB97M-V, though it may start from a minimum beside that path, and every method's highest free energy is on that same path, which needn't be the lowest by the other methods. These calculations missed their check against measurements. ωB97M-V's barriers are 13 kJ/mol (17%) off on average for molecules in water, and order 49 of 53 clearly different pairs rightly, but its differences are about as far off as the measured ones are large. Against films' etch rates it's 27 kJ/mol (30%) off for Si, Ge and their compounds, and 44 (54%) too low for metals' oxides. It orders only 24 of 35 clear pairs of films rightly, and wrongly makes nitride faster than silica in dilute HF, and Ge slower than Si in H₂O₂.", "The etchant's parts start together, and the cost of bringing them together from a dilute bath is left out."], "members": [{"member": "Si(NH₂)₃–NHSiH₃", "ωB97M-V": -29.2, "PBE0-D3(BJ)": -21.7, "r²SCAN-D4": -23.4, "LC-ωPBE-D3(BJ)": -29.0}, {"member": "Si(OSiH₃)(NH₂)₂–NHSiH₃", "ωB97M-V": -12.2, "PBE0-D3(BJ)": -6.9, "r²SCAN-D4": -10.8, "LC-ωPBE-D3(BJ)": -9.4, "ωB97M-V in C-PCM": -11.8}, {"member": "Si(OSiH₃)₂(NH₂)–NHSiH₃", "ωB97M-V": -6.4, "PBE0-D3(BJ)": -0.9, "r²SCAN-D4": -5.4, "LC-ωPBE-D3(BJ)": -3.0, "ωB97M-V in C-PCM": -6.0}, {"member": "Si(OSiH₃)₃–NHSiH₃", "ωB97M-V": 33.9, "PBE0-D3(BJ)": 43.6, "r²SCAN-D4": 39.4, "LC-ωPBE-D3(BJ)": 36.8, "ωB97M-V in C-PCM": 32.4}]}]}